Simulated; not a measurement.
{"title": "Diffusion of In through TiSi₂, as an interstitial", "series": ["Guests in TiSi₂, between the sites", "In in silicides, between the sites"], "method": "Plane-wave PAW DFT in our DFT code, in a neutral periodic cell of the ideal crystal, of fixed size, at 0 K, with no zero-point energy or spin–orbit coupling. The learned potential PET-OMat-S 1.0 proposed starting structures, and gives none of the values. r²SCAN relaxed them with quicker settings: a 2×2×2 k-mesh, a smearing of 0.2 eV, coarser grids, larger cores for a host's late metals, and plane waves that fade out around 390 eV. r²SCAN's energies are single points at those structures, on a 6×6×5 mesh (interpolated from a coarser one) with that cutoff at 390 eV and a search for lower electronic and magnetic states, and are extrapolated from a smearing of 0.1 eV to none. PBEsol, RPBE and optB86b-vdW gave single points on the coarse mesh, with spin only where r²SCAN has moments and with those structures stretched to each one's own lattice, and take r²SCAN's correction for the mesh.", "search": "The potential found 21 forms and tried 104 paths between them. r²SCAN then made 30 relaxations, screened the saddles that could matter by single points, and made 22 climbing-image elastic bands, from bent starts. No saddle's vibrations were calculated. The search lets the guest push out a host atom that stays near, but adds no other defect to the ideal crystal. This is diffusion through the perfect lattice, while in a real film grain boundaries are often much faster.", "definitions": "The migration barrier is the highest saddle of the lowest path found on which the guest can travel without end, over the defect's lowest form. The highest saddle over the guest's own element is the solution energy plus the barrier. The guest comes from body-centred tetragonal In. A relaxation volume is by how much the defect would swell the crystal at a fixed shape (which the bulk modulus also assumes), and directions are on the conventional cell's three axes.", "known_errors": "Interstitials' barriers in compounds haven't been checked against measurements. In tests, a final mesh 1.6 times as dense moved 9 barriers by 0.01 eV on average (0.4% of their size, and 0.03 eV at most), and 21 vacancies' formation energies by 0.03 eV on average (1.4% of their size, and 0.13 eV at most). Cells of twice the size moved 14 barriers by 0.09 eV on average (3.0% of their size, and 0.39 eV at most), and 12 vacancies' formation energies by 0.07 eV on average (2.3% of their size, and 0.29 eV at most). VASP in our DFT code's place moved 7 barriers by 0.01 eV on average (0.3% of their size, and 0.02 eV at most), and 4 vacancies' formation energies by 0.01 eV on average (0.3% of their size, and 0.02 eV at most). The search can miss a lower path or form. Of 53 routes that a test searched again, twice as hard and with other potentials, 4 ended with a saddle or a resting form over 0.1 eV lower, and 2 with one that much higher, by up to 23% of the barrier. ", "host": {"name": "TiSi₂", "structure": "the C54 phase", "space_group": "Fddd (70)", "r²SCAN lattice constants, Å": [4.779, 8.227, 8.523], "r²SCAN bulk modulus, GPa": 151, "supercell": "96 sites, at least 11.85 Å from their images", "formation energy, eV per atom": {"r²SCAN": -0.53, "PBEsol": -0.67, "RPBE": -0.52, "optB86b-vdW": -0.55}, "r²SCAN mean Bader charges, e": {"Ti": 1.25, "Si": -0.62}, "r²SCAN chemical potentials, in eV from the pure elements'": {"Ti-rich": {"Ti": 0.0, "Si": -0.79}, "Si-rich": {"Ti": -1.59, "Si": 0.0}}}, "values": {"migration barrier, eV": {"r²SCAN": 1.61, "PBEsol": 1.61, "RPBE": 1.49, "optB86b-vdW": 1.51}, "solution energy, eV": {"r²SCAN": 3.82, "PBEsol": 4.01, "RPBE": 3.93, "optB86b-vdW": 3.85}, "highest saddle over the guest's own element, eV": {"r²SCAN": 5.43, "PBEsol": 5.62, "RPBE": 5.43, "optB86b-vdW": 5.35}, "directions": "That barrier is for travel along [1 0 -1] or any equivalent.", "migration barrier in all three dimensions, eV": {"r²SCAN": 1.64, "PBEsol": 1.63, "RPBE": 1.6, "optB86b-vdW": 1.55}, "agreement": "r²SCAN, PBEsol, RPBE and optB86b-vdW put the migration barrier from 1.49 to 1.61 eV, a spread of 7% of r²SCAN's value."}, "rates": {"about": "Each is log₁₀ of a rate in s⁻¹, as ν exp(−E/kT) with that functional's energy. ν is 2.1 THz, the frequency in a sine-shaped well of the limiting hop's r²SCAN height, length and mass. That leaves out the entropy and the number of equivalent hops, which can add two or more decades, and an error of 0.1 eV is 0.75 decades at 400 °C.", "one interstitial's passages over the highest saddle": {"100 °C": {"r²SCAN": -9.4, "PBEsol": -9.4, "RPBE": -7.8, "optB86b-vdW": -8.0}, "400 °C": {"r²SCAN": 0.3, "PBEsol": 0.3, "RPBE": 1.1, "optB86b-vdW": 1.0}, "800 °C": {"r²SCAN": 4.8, "PBEsol": 4.8, "RPBE": 5.3, "optB86b-vdW": 5.2}}}, "the lowest form, in r²SCAN": {"form": "The guest is on a site of Si, 0.11 Å from its centre. Empty or shared site: Si (2.6 Å from the guest). An atom of Si (3.2 Å from the guest) lies off the sites, 2.24 Å from an atom of Si. An atom of Si (3.2 Å from the guest) lies off the sites, 2.24 Å from an atom of Si.", "guest's nearest atoms' distances, Å": {"Si": [2.63, 2.63, 2.86, 2.86, 3.16, 3.16, 3.23, 3.23, 3.24, 3.24], "Ti": [2.7, 2.7, 2.8, 2.8, 2.95]}, "guest's Bader charge, e": -0.04, "guest's Bader volume, Å³": 17.5, "guest's moment, μB": 0.0, "relaxation volume, Å³": 28.2, "atoms around the guest (x y z from it, Å)": "Si 1.29 0.56 -2.22; Si -1.29 0.56 2.22; Ti -1.24 -0.91 -2.22; Ti 1.24 -0.91 2.22; Ti 2.52 1.23 0.00; Ti -2.52 1.23 0.00; Si 2.39 -1.57 0.01; Si -2.39 -1.57 -0.01; Ti 0.00 -2.95 0.00; Si -1.38 1.62 -2.34; Si 1.38 1.62 2.34; Si 0.93 3.02 0.63; Si -0.94 3.03 -0.64; Si 1.18 -2.15 -2.12; Si -1.18 -2.15 2.12"}, "the highest saddle, in r²SCAN": {"on a hop in which": "an atom of Si moves 3.55 Å, an atom of Si moves 3.55 Å, the guest moves 2.68 Å, an atom of Si moves 1.12 Å and an atom of Si moves 1.12 Å", "guest's nearest atoms' distances, Å": {"Si": [2.48, 2.48, 2.77, 2.78, 2.78, 2.79], "Ti": [2.56, 2.57]}, "guest's moment, μB": 0.0, "relaxation volume, Å³": 31.8, "atoms around the guest (x y z from it, Å)": "Si 1.54 -0.90 -1.72; Si -1.56 0.88 1.72; Ti 1.98 -1.19 1.11; Ti -1.99 1.17 -1.11; Si 0.58 2.47 -1.10; Si -0.59 -2.48 1.10; Si 1.84 1.78 1.09; Si -1.85 -1.79 -1.08; Ti -0.61 3.13 1.06; Ti 0.60 -3.15 -1.06; Ti 3.03 1.05 -1.08; Ti 0.58 1.02 3.18; Ti -0.59 -1.03 -3.18; Ti -3.05 -1.06 1.08"}, "path": {"about": "Energies here are r²SCAN's with the quicker settings, over form A, which is the lowest with the final ones. These hops can be repeated without end, and each round advances the guest by 2.44 Å along [1 0 -1] on average.", "forms": {"A": {"energy, eV": 0.0, "form": "The guest is on a site of Si, 0.11 Å from its centre. Empty or shared site: Si (2.6 Å from the guest). An atom of Si (3.2 Å from the guest) lies off the sites, 2.24 Å from an atom of Si. An atom of Si (3.2 Å from the guest) lies off the sites, 2.24 Å from an atom of Si."}, "B": {"energy, eV": 0.31, "form": "The guest is on a site of Si, 0.09 Å from its centre. Empty or shared site: Si (3.3 Å from the guest). An atom of Si (2.7 Å from the guest) lies off the sites, 2.22 Å from an atom of Si. An atom of Si (4.1 Å from the guest) lies off the sites, 2.2 Å from an atom of Si."}, "C": {"energy, eV": 0.35, "form": "The guest is on a site of Si, 0.04 Å from its centre. Empty or shared site: Si (4.8 Å from the guest). An atom of Si (3.8 Å from the guest) lies off the sites, 2.23 Å from an atom of Si. An atom of Si (5.7 Å from the guest) lies off the sites, 2.25 Å from an atom of Si."}, "D": {"energy, eV": 0.16, "form": "The guest is on a site of Si, 0.1 Å from its centre. Empty or shared site: Si (3.1 Å from the guest). An atom of Si (3.5 Å from the guest) lies off the sites, 2.23 Å from an atom of Si. An atom of Si (3.6 Å from the guest) lies off the sites, 2.25 Å from an atom of Si."}}, "hops": [{"from": "A", "to": "B", "in which": "an atom of Si moves 1.75 Å and an atom of Si moves 1.14 Å", "top, eV": 0.64}, {"from": "B", "to": "C", "in which": "an atom of Si moves 1.53 Å and an atom of Si moves 1.36 Å", "top, eV": 0.7}, {"from": "C", "to": "D", "in which": "an atom of Si moves 1.46 Å, an atom of Si moves 1.31 Å and an atom of Si moves 1.09 Å", "top, eV": 0.54}, {"from": "D", "to": "D", "in which": "an atom of Si moves 3.55 Å, an atom of Si moves 3.55 Å, the guest moves 2.68 Å, an atom of Si moves 1.12 Å and an atom of Si moves 1.12 Å", "top, eV": 1.59}, {"from": "D", "to": "C", "in which": "an atom of Si moves 1.46 Å, an atom of Si moves 1.31 Å and an atom of Si moves 1.09 Å", "top, eV": 0.54}, {"from": "C", "to": "B", "in which": "an atom of Si moves 1.53 Å and an atom of Si moves 1.36 Å", "top, eV": 0.7}, {"from": "B", "to": "A", "in which": "an atom of Si moves 1.75 Å and an atom of Si moves 1.14 Å", "top, eV": 0.64}]}, "run_times": ["r²SCAN relaxation of the perfect supercell, in our DFT code (96 atoms): 31 s on 16 vCPUs (AMD EPYC).", "r²SCAN single points at the full cutoff, on the fine mesh with a search for lower electronic states, and on the coarse mesh, in our DFT code, 4 runs (96 to 97 atoms): 373 to 604 s each on 16 vCPUs (AMD EPYC, Intel Xeon, Intel Xeon 6975P-C).", "single points in PBEsol, RPBE, optB86b-vdW, in our DFT code, 2 runs (96 to 97 atoms): 50 to 229 s each on 8 vCPUs (AMD EPYC, Intel Xeon).", "relaxations of a reference crystal or molecule in each functional, in our DFT code, 8 runs (2 to 8 atoms): 5 to 85 s each on 8 vCPUs (AMD EPYC).", "a search for forms and paths with the learned potential PET-OMat-S 1.0, which only proposes structures, 2 runs (97 atoms): 1,138 to 1,381 s each on 8 vCPUs (AMD EPYC, Intel Xeon).", "a stretch of the search for the lowest path, which is many r²SCAN relaxations and elastic bands, in our DFT code, 4 runs (97 atoms): 1,988 to 3,210 s each on 16 vCPUs (AMD EPYC, Intel Xeon)."]}